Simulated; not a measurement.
{"material": "amorphous Si₄₉Sr₄₄Ti₇ oxynitride with 14% N", "family": "silicate, aluminate and oxynitride glasses", "design": {"Al": 0, "Mg": 0, "Sr": 44, "La": 0, "Y": 0, "Sc": 0, "Ta": 0, "Ti": 7, "nitrogen": 14}, "nominal_atomic_percent": {"Si": 19.93, "Sr": 17.9, "Ti": 2.85, "O": 51.01, "N": 8.3}, "method": "One small cell of this glass, which a learned potential quenched from the melt. r²SCAN in the DFT code relaxed the atoms without spin, in a cell whose volume the potential had set, and HSE06 was run on the result. A gap lies between a cell's highest filled and lowest empty levels at Γ, so tail and defect states count. The formation energy is from the elements' crystals and O₂ and N₂ molecules, with no correction. The quench is many orders of magnitude faster than any real melt's, and the glass has no hydrogen or pores, so a deposited film may be denser or lighter. This composition may crystallise, unmix or lose nitrogen when it is really melted.", "check_against_measurements": "None of these values has been checked against measurements.", "atoms_in_the_cell": {"N": 6, "O": 39, "Si": 15, "Sr": 14, "Ti": 2}, "shows_crystalline_order": false, "formation_energy_ev_per_atom": -2.879, "r2scan_gap_ev": 3.206, "hse06_gap_ev": 4.392, "relaxation": {"converged": true, "steps": 20, "energy_change_ev": -0.229, "largest_force_left_ev_per_angstrom": 0.03}, "structure_from_the_learned_potential": {"cubic_cell_side_angstrom": 10.441, "positions_angstrom": {"N": [[4.766, 8.726, 5.884], [3.404, 4.33, 9.151], [0.539, 4.674, 5.067], [5.814, 4.913, 10.161], [6.734, 3.666, 2.219], [4.202, 8.33, 3.204]], "O": [[4.955, 1.143, 6.251], [3.172, 10.235, 7.603], [8.797, 0.946, 7.779], [7.865, 1.479, 4.815], [7.358, 10.08, 9.737], [2.151, 3.267, 6.909], [8.858, 5.009, 3.373], [1.544, 8.041, 9.099], [7.454, 9.284, 7.173], [1.178, 1.792, 1.463], [4.068, 3.787, 1.389], [1.577, 4.151, 0.717], [4.746, 9.565, 10.091], [9.63, 3.078, 0.193], [0.732, 4.939, 8.477], [5.821, 2.214, 0.152], [5.162, 6.002, 7.671], [2.882, 10.103, 5.018], [1.442, 2.458, 9.219], [9.295, 6.807, 5.296], [5.794, 3.45, 7.806], [7.596, 6.142, 1.419], [1.201, 2.047, 4.846], [7.409, 9.088, 4.336], [8.294, 4.406, 5.923], [1.533, 9.87, 2.484], [3.12, 6.199, 0.933], [6.373, 7.573, 9.941], [0.728, 10.263, 10.38], [9.577, 8.986, 8.715], [5.39, 0.643, 3.201], [9.817, 9.89, 5.426], [3.189, 3.718, 4.53], [10.32, 7.989, 0.766], [6.574, 9.208, 1.62], [8.232, 5.782, 9.287], [9.531, 0.34, 2.169], [2.391, 7.366, 5.074], [6.301, 5.771, 3.873]], "Si": [[0.548, 0.239, 1.53], [0.752, 2.797, 0.238], [8.301, 9.972, 8.382], [7.025, 6.102, 10.286], [7.295, 5.152, 2.756], [6.233, 9.104, 0.043], [1.912, 3.87, 8.385], [5.688, 3.624, 0.895], [3.476, 8.504, 4.741], [3.111, 4.706, 0.389], [5.071, 4.683, 8.571], [9.384, 5.202, 4.997], [1.747, 3.535, 5.289], [0.3, 8.749, 9.846], [4.079, 10.255, 6.231]], "Sr": [[2.912, 8.545, 1.059], [10.088, 5.676, 0.334], [9.762, 8.464, 3.406], [0.75, 6.856, 6.812], [3.957, 7.968, 8.316], [7.336, 1.18, 1.647], [4.594, 1.439, 8.753], [3.066, 1.449, 3.282], [3.819, 5.753, 3.394], [6.014, 3.057, 5.242], [8.364, 3.5, 8.259], [0.935, 0.684, 6.894], [6.836, 7.039, 6.049], [9.677, 2.52, 3.603]], "Ti": [[8.117, 10.317, 5.599], [5.768, 9.363, 3.363]]}}, "structure_relaxed_by_dft": {"cubic_cell_side_angstrom": 10.441, "positions_angstrom": {"N": [[4.881, 8.778, 5.679], [3.462, 4.334, 9.091], [0.476, 4.647, 5.118], [5.929, 4.823, 10.14], [6.55, 3.805, 2.393], [3.89, 8.097, 3.315]], "O": [[5.113, 1.154, 6.141], [3.402, 10.242, 7.581], [8.78, 1.011, 7.951], [7.793, 1.551, 4.713], [7.233, 10.051, 9.753], [2.216, 3.265, 6.852], [8.867, 4.973, 3.357], [1.427, 8.045, 9.134], [7.425, 9.407, 7.164], [1.134, 1.853, 1.43], [4.063, 3.771, 1.318], [1.621, 4.2, 0.663], [4.694, 9.368, 10.057], [9.677, 3.234, 0.133], [0.798, 4.93, 8.436], [5.849, 2.121, 0.354], [5.243, 5.932, 7.633], [2.881, 10.134, 5.078], [1.454, 2.474, 9.179], [9.284, 6.853, 5.21], [5.876, 3.362, 7.851], [7.74, 6.056, 1.308], [1.226, 2.074, 4.825], [7.392, 9.176, 4.297], [8.22, 4.534, 5.912], [1.473, 9.957, 2.464], [3.229, 6.216, 0.818], [6.479, 7.499, 9.873], [0.647, 10.312, 10.361], [9.475, 8.962, 8.759], [5.146, 0.273, 3.267], [9.752, 10.044, 5.395], [3.159, 3.798, 4.465], [10.273, 8.052, 0.831], [6.428, 8.998, 1.652], [8.328, 5.784, 9.175], [9.457, 0.425, 2.117], [2.367, 7.559, 5.753], [6.468, 6.173, 3.747]], "Si": [[0.486, 0.315, 1.501], [0.769, 2.862, 0.187], [8.246, 10.016, 8.427], [7.124, 6.042, 10.202], [7.341, 5.259, 2.732], [6.186, 8.964, 0.056], [1.972, 3.849, 8.333], [5.709, 3.6, 0.942], [3.358, 8.464, 4.875], [3.156, 4.714, 0.314], [5.149, 4.622, 8.56], [9.36, 5.239, 4.972], [1.75, 3.575, 5.261], [0.213, 8.79, 9.891], [4.208, 10.292, 6.157]], "Sr": [[2.872, 8.541, 1.083], [10.179, 5.732, 0.258], [9.642, 8.549, 3.358], [0.483, 6.871, 6.996], [3.787, 7.85, 8.133], [7.114, 1.019, 2.044], [5.062, 1.189, 8.749], [3.022, 1.439, 3.288], [4.09, 5.608, 3.196], [6.063, 3.177, 5.356], [8.502, 3.496, 8.25], [1.088, 0.625, 6.819], [6.916, 7.095, 6.12], [9.697, 2.522, 3.616]], "Ti": [[8.035, 10.389, 5.536], [5.577, 9.037, 3.48]]}}, "run_times": ["a learned potential's quench at 7 K/ps in LAMMPS, 4 melts to a run, 4 runs (396 to 403 atoms): 2,949 to 2,991 s each on 4 vCPUs (AMD EPYC).", "a learned potential's quench of 6 small cells in LAMMPS (79 atoms): 155 s on 4 vCPUs (AMD EPYC).", "r²SCAN relaxation, 6 runs (76 to 81 atoms): 39 to 155 s each on 16 vCPUs (Intel Xeon).", "r²SCAN single point, 6 runs (76 to 81 atoms): 8 to 18 s each on 16 vCPUs (Intel Xeon).", "HSE06 single point, 6 runs (76 to 81 atoms): 21 to 33 s each on 16 vCPUs (Intel Xeon)."]}